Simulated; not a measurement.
{"formula": "Pt3Bi5Te", "space_group": "P2/m", "property": "plasma frequency and Fermi velocity", "method": {"name": "r²SCAN+rVV10", "program": "The DFT code and BoltzTraP2 26.3.1", "known_error": "In our tests on 28 metals, its plasma frequencies missed the measured ones by 13% in the median and were mostly too high, most of all in the magnets Fe and FeSn, at 1.7 and 2.6 times the measured."}, "notes": ["BoltzTraP2 interpolated the bands from 2430 irreducible k-points. The sums over the Fermi surface are at 300 K, without spin–orbit coupling. The plasma frequency is Drude's, unscreened. All electrons are taken to have one mean free path λ, which isn't calculated. Correlations that make electrons heavier are left out."], "values": {"plasma_frequency_eV": 3.55, "rms_fermi_velocity_1e5_m_per_s": 5.75, "resistivity_times_mean_free_path_1e-16_ohm_m2": 24.7, "lowest_plasma_frequency_eV": 3.16, "highest_plasma_frequency_eV": 4.08, "resistivity_times_mean_free_path_along_best_axis_1e-16_ohm_m2": 19.4, "resistivity_times_mean_free_path_along_worst_axis_1e-16_ohm_m2": 29.3}, "structure": {"cell": {"a": 6.72, "b": 4.202, "c": 16.76, "beta": 90.87}, "sites": [["Pt", "1a", 0, 0, 0], ["Pt", "1h", 0.5, 0.5, 0.5], ["Pt", "2m", 0.0023, 0, 0.6712], ["Pt", "2n", 0.491, 0.5, 0.8305], ["Bi", "2m", 0.3607, 0, 0.5913], ["Bi", "2m", 0.3639, 0, 0.9272], ["Bi", "2m", 0.3701, 0, 0.2619], ["Bi", "2n", 0.1319, 0.5, 0.4251], ["Bi", "2n", 0.1414, 0.5, 0.0942], ["Te", "2n", 0.1293, 0.5, 0.7615]], "relaxed_in": "r²SCAN+rVV10", "starting_structure": "a guess, made by putting other elements into another crystal's structure, and relaxing or resizing it with learned potentials"}, "ground_state": {"method": "r²SCAN+rVV10", "program": "dft", "energy_above_hull_meV_per_atom": 5, "magnetic_order": "none"}, "notes_on_the_results": {"notes": ["The plasma frequency is 4.08 eV along b, 3.34 at 13° from [10−1] and 3.16 at 33° from [101], with a root mean square of 3.55. On their own k-mesh, these sums have 0.38 states per eV and atom at the Fermi level.", "The resistivity times λ is 19.4 × 10⁻¹⁶ Ω m² along b, 27.8 at 2° from the normal to the ab plane and 29.3 at 2° from a, with a harmonic mean of 24.7."]}, "run_times": {"this_property": ["r²SCAN+rVV10 single point with band energies, 13 runs (18 atoms, 96 k-points): from 26 s (bands at 50 k-points) to 2.6 min (bands at 607 k-points) on 16 vCPUs, summing to 17 min.", "BoltzTraP2, band interpolation and Boltzmann transport, 5 runs (18 atoms, 11 bands): from 3 s (50 irreducible k-points) to 27 s (2,430 irreducible k-points) on 4 vCPUs (Intel Xeon), summing to 45 s.", "Together these used 4.6 vCPU-hours."]}}